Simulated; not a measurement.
{"property": "ideal tensile strength", "host": "Ti", "host_structure": "hcp", "load": "tension along [0 0 0 1]", "series": ["Ideal strengths of hcp Ti", "The ideal strength of hcp crystals in tension along [0 0 0 1]"], "definition": "The crystal is stretched along [0 0 0 1], which is z, with its atoms and the other five stresses relaxed. The x axis is along [2 -1 -1 0]. The ideal strength is the first peak of the true stress against the engineering strain, along a path that keeps the cell's periodicity and the symmetry that the load leaves. It is an upper bound for a crystal with no defects, and real ones usually fail far below it.", "method": "r²SCAN, PBEsol and RPBE each relaxed the crystal and followed its own path, in VASP 6.6.1 (a patched build), in a cell of 2 atoms with 12,288 k-points and Methfessel–Paxton smearing of 0.16 eV. All values are from plane waves to 600 eV and the PAW dataset Ti_sv_GW. Stresses were corrected for the basis's Pulay stress. An optimiser of ours relaxed whatever the load's symmetry leaves free, until what was left should change the stress by about 1% or 0.02 GPa, though a point, even the peak, can be some 6% high where the crystal is about to give way. The highest point was then nudged, within that symmetry, and relaxed again more tightly. A fall of under 2% or 0.12 GPa isn't counted as a peak. The peak is the highest calculated point, so its strain can be off by half a step, and its stress can be about 2% low. The runs had no spin, and at the highest stress a start from parallel moments found no lower state. There is no spin–orbit coupling, zero-point motion or temperature.", "known_errors": "On the cases calculated so far, the main method missed its check against published measurements, most of them taken from abstracts or at second hand: the limit in tension should be at least the strength of the best whiskers, nanowires and sheets, and was 2.4 times that at the median of 31 axes. But it was over 10% below in 5, mostly fcc metals along [1 1 0], whose measurements are themselves doubtful. Over all, the order was right in 84% of the pairs whose measurements differ by over 30%. In a sample of cases, a finer k-mesh with less smearing moved most peaks by under 1%, but several metals' by up to 7%. Where a curve pauses, the mesh can also decide whether that pause counts as the first peak, and so change the value severalfold. Single points in a second code, our DFT code, on the same structures gave most peak stresses within 2%, and all over 1 GPa within 6%. A metal's first slope is less certain than its peak. ", "doubts": ["Some of these results are doubtful; see the notes after them."], "peak_stress_GPa": {"r2SCAN": 25.5, "PBEsol": 25.8, "RPBE": 22.3}, "agreement": "The methods span 3.5 GPa, or 14% of their mean size.", "strain_at_the_peak_percent": {"r2SCAN": 42.5, "PBEsol": 45.0, "RPBE": 42.5}, "how_the_path_ends": {"r2SCAN, PBEsol and RPBE": "The stress passes through a smooth peak."}, "earlier_instability": "Whether a distortion that the path forbids sets in earlier wasn't tested.", "peak_stress_over_modulus_under_this_load_r2SCAN": 0.163, "unstrained_crystal": {"space_group": "P6_3/mmc (194)", "conventional_cell_to_which_the_indices_refer": {"r2SCAN": {"a_ang": 2.936, "c_ang": 4.638, "gamma": 120.0}, "PBEsol": {"a_ang": 2.902, "c_ang": 4.59, "gamma": 120.0}, "RPBE": {"a_ang": 2.966, "c_ang": 4.694, "gamma": 120.0}}, "modulus_under_this_load_from_the_elastic_constants_r2SCAN_GPa": 157, "the_same_from_a_parabola_through_the_path's_first_three_points_r2SCAN_GPa": 157, "structure_r2SCAN": {"cell_ang": [[2.936, 0.0, 0.0], [-1.468, 2.543, 0.0], [0.0, 0.0, 4.638]], "atoms_ang": ["Ti 0.000 1.695 1.159", "Ti 1.468 0.848 3.478"]}}, "path_r2SCAN": {"columns": ["strain_percent", "stress_GPa", "energy_meV_per_atom", "volume_change_percent", "strain_along_x_percent", "strain_along_y_percent", "the_Ti–Ti_bond_that_stretches_most_ang"], "rows": ["0.0 | 0.0 | 0.0 | 0.0 | 0.0 | 0.0 | 2.872", "1.0 | 1.55 | 0.9 | 0.4 | -0.3 | -0.3 | 2.888", "2.5 | 3.85 | 5.2 | 1.2 | -0.7 | -0.7 | 2.913", "5.0 | 7.7 | 20.5 | 2.4 | -1.2 | -1.2 | 2.955", "7.5 | 11.4 | 45.6 | 3.6 | -1.8 | -1.8 | 2.997", "10.0 | 14.2 | 78.8 | 4.7 | -2.5 | -2.5 | 3.04", "12.5 | 16.1 | 117.6 | 5.6 | -3.1 | -3.1 | 3.083", "15.0 | 17.0 | 159.1 | 6.1 | -4.0 | -4.0 | 3.124", "17.5 | 17.6 | 201.8 | 6.5 | -4.8 | -4.8 | 3.167", "20.0 | 18.4 | 245.4 | 7.2 | -5.5 | -5.5 | 3.211", "22.5 | 19.4 | 290.8 | 8.0 | -6.1 | -6.1 | 3.256", "25.0 | 20.6 | 338.4 | 9.3 | -6.5 | -6.5 | 3.304", "27.5 | 21.8 | 388.6 | 10.6 | -6.9 | -6.9 | 3.352", "30.0 | 23.0 | 441.4 | 12.2 | -7.1 | -7.1 | 3.401", "32.5 | 23.9 | 496.3 | 13.7 | -7.4 | -7.4 | 3.451", "35.0 | 24.6 | 552.9 | 15.5 | -7.5 | -7.5 | 3.501", "37.5 | 25.1 | 610.7 | 17.1 | -7.7 | -7.7 | 3.552", "40.0 | 25.4 | 669.2 | 19.1 | -7.8 | -7.8 | 3.603", "42.5 | 25.5 | 728.0 | 20.8 | -7.9 | -7.9 | 3.655", "45.0 | 25.5 | 786.7 | 22.7 | -8.0 | -8.0 | 3.706", "47.5 | 25.2 | 845.1 | 24.4 | -8.2 | -8.2 | 3.758", "50.0 | 24.9 | 902.7 | 26.5 | -8.2 | -8.2 | 3.811"]}, "path_PBEsol_strain_percent_and_stress_GPa": "0.0 0.01; 1.0 1.48; 2.5 3.59; 5.0 6.78; 7.5 9.6; 10.0 12.0; 12.5 13.1; 13.8 13.4; 15.0 13.6; 17.5 14.6; 20.0 15.9; 22.5 17.6; 25.0 19.3; 27.5 21.0; 30.0 22.4; 32.5 23.5; 35.0 24.4; 37.5 25.1; 40.0 25.6; 42.5 25.8; 45.0 25.8; 47.5 25.7; 50.0 25.4; 52.5 25.0", "path_RPBE_strain_percent_and_stress_GPa": "0.0 0.0; 1.0 1.42; 2.5 3.45; 5.0 6.64; 7.5 9.65; 10.0 12.0; 12.5 13.5; 15.0 14.2; 17.5 14.8; 20.0 15.7; 22.5 16.8; 25.0 18.0; 27.5 19.1; 30.0 20.1; 32.5 20.9; 35.0 21.5; 37.5 21.9; 40.0 22.2; 42.5 22.3; 45.0 22.2; 47.5 22.0; 50.0 21.7", "at_the_highest_stress_r2SCAN": {"space_group": "P6_3/mmc (194)", "stresses_xx_yy_zz_yz_xz_xy_GPa_tension_positive": [0.01, 0.01, 25.5, 0.0, 0.0, 0.0], "bonds_in_the_cell_with_their_lengths_unstrained_and_here_ang": ["6 Ti–Ti: 2.87 to 3.65", "6 Ti–Ti: 2.94 to 2.70"], "structure": {"cell_ang": [[2.703, 0.0, 0.0], [-1.352, 2.341, 0.0], [0.0, 0.0, 6.609]], "atoms_ang": ["Ti 0.000 1.561 1.652", "Ti 1.352 0.780 4.957"]}}, "notes_on_the_results": {"doubts": ["In r²SCAN this structure is unstable, or nearly so, even with no load: its lowest phonon is 0.85i THz at q = (0.667, -0.333, 0.5), and its stiffness's least eigenvalue 52 GPa. So the values are those of a crystal that may distort only as far as its cell and symmetry allow.", "The peak is far out, so a distortion that the path forbids may well set in much earlier.", "Ti's strength depends on the smearing. In a test of one shear in PBEsol, raising that from 0.2 to 0.35 eV lowered the peak by 8%.", "Real hcp Ti is stable, but its calculated phonon at H is slightly imaginary. "]}, "run_times": ["r²SCAN relaxation of the crystal, in VASP (2 atoms): 612 s on 16 vCPUs (AMD EPYC).", "r²SCAN relaxations along the path, in VASP, 2 runs (2 atoms): 970 to 1,226 s each on 16 vCPUs (AMD EPYC).", "r²SCAN single point at the peak, and a trial of moments, in VASP (2 atoms): 876 s on 16 vCPUs (AMD EPYC).", "r²SCAN phonons and stiffness of the unstrained crystal, in VASP (36 atoms): 7,908 s on 32 vCPUs (AMD EPYC).", "PBEsol relaxation of the crystal, in VASP (2 atoms): 144 s on 16 vCPUs (AMD EPYC).", "PBEsol relaxations along the path, in VASP (2 atoms): 900 s on 16 vCPUs (AMD EPYC).", "RPBE relaxation of the crystal, in VASP (2 atoms): 90 s on 16 vCPUs (AMD EPYC).", "RPBE relaxations along the path, in VASP (2 atoms): 1,109 s on 16 vCPUs (AMD EPYC)."]}